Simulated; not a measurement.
{"reaction": "TiCpCl3 + SiCl2 → Ti(SiCl3)CpCl2", "what": "Insertion in the gas: SiCl2 inserts into the Ti–Cl bond.", "abbreviations": {"Cp": "cyclopentadienyl, C5H5"}, "about": "One reaction of two uncharged molecules in the gas. The first is a precursor for atomic layer or chemical vapour deposition, a fragment of one or the product of its earlier exchanges, and the other a co-reactant, etchant, by-product or radical that it may meet. Such reactions run where doses overlap, and are only analogues of those on a surface. The reaction was listed by rule, so the same pair may react faster in another way, and its molecules may never have been made. Each is taken as a monomer, though some, such as BH3 and many of Al's, dimerise. Formulas show which atoms are joined, and no multiple bonds.", "method": {"program": "PySCF 2.15.1, in Gaussian basis sets with density fitting. Elements beyond Kr have scalar-relativistic core potentials, and lighter ones no relativity.", "search": "The learned potential OrbMol-v2 searched each molecule's shapes, conformers and spins. It sought the path from random guesses with the bonds half made, and by drawing the free molecules together, and followed each saddle down on both sides. Isomers of one complex are taken to interconvert freely.", "structures": "The lowest few forms of each molecule and the lowest path's saddles were relaxed in ωB97X-D3(BJ), in def2-TZVP with def2-SVP on C and H. So were that path's intermediates, and the reactants' complex and the deepest one where the potential binds them by over 34 kJ/mol, in one whole spin. That functional also gave the harmonic vibrations (by finite differences), the dipoles, the Mayer bond orders and the Hirshfeld charges, whose free atoms are spherical, spin-restricted Hartree–Fock ones.", "energies": "Single points on those structures in def2-TZVPD, with no counterpoise correction. ωB97M-V is the main method, and each molecule has the spin that is lowest in it. Open shells are unrestricted, and so is a singlet saddle, pair's complex or molecule with a partly filled d shell, where ωB97X-D3(BJ) finds that lower. Those states were tested for stability only in that functional, from which the others start. The d⁰ molecules of Cr, Ru and Os were tested too, unless a doubt says otherwise, but are taken as open shells only where all four functionals prefer that by 8 kJ/mol or more, since exact exchange favours it. Other singlet molecules are restricted and untested. r²SCAN has no exact exchange, and usually puts barriers too low. Spin–orbit coupling is left out, but for the levels of free O, OH and halogen atoms, which are from separate first-order PBE0 runs in our DFT code.", "thermal_terms": "Ideal gases at 1 bar, of rigid rotors with unscaled harmonic vibrations, each in one conformer. The entropy of modes under about 100 cm⁻¹ is damped by Grimme's formula. All the methods share these terms.", "rates": "Transition-state theory from the free reactants over each saddle, with Eckart's tunnelling. That is in series with their meeting, as hard spheres 5 Å across, and with the products' parting, by detailed balance with such a meeting (or for a single product, with its falling apart at kT/h). They're forward rates, in the limit of high pressure, with any complex in a steady state. An error of 10 kJ/mol changes one eightfold at 300 °C. The shared entropies' error can be tenfold too, and isn't in the spread."}, "known_errors": ["Against measurements on small molecules, ωB97M-V missed three of our five marks. Its reaction enthalpies are off by 7 kJ/mol on average (8%) in 27 cases with no transition metal, which passed, and by 20 (24%) in 14 with one, which missed. Its 16 rates of abstraction are off threefold on average, which passed. Its 12 other rates are off twentyfold, and their changes between like cases by 106%, which missed. The worst are its only two of transition metals: Ti(NMe2)4 with NH3 is ten million times too slow, for no known reason, and Fe(CO)4 with H2, which changes spin, 20,000 times too fast. Its 20 activation energies are off by 7 kJ/mol (42%), which missed. In that order CCSD(T), which lacks that Ti case, is off by 6%, 16%, elevenfold, eightfold and 21%. Four more cases have no calculated rate. Nearly all the rates are of silanes and germanes, and none is of Mo, W, Ru, Rh or Ir, nor of an exchange between centres, a silylation, an addition to an oxo or a transfer of O.", "In 47 random cases with a rate, most of them small, a separate search from other random starts gave one over ten times higher in 1 (2%), by 300,000 times, and over ten times lower in 2.", "DFT refines only the potential's lowest saddle for a stage, unless that fails. "], "molecules": {"TiCpCl3": {"spin": "singlet", "reacting_bonds": ["Ti–Cl 2.21 Å, order 1.14"], "dipole_D": 4.82, "symmetry_number": 1}, "SiCl2": {"spin": "singlet", "dipole_D": 0.89, "symmetry_number": 2}, "Ti(SiCl3)CpCl2": {"spin": "singlet", "reacting_bonds": ["Ti–Si 2.50 Å, order 0.87", "Si–Cl 2.06 Å, order 1.16"], "dipole_D": 5.39, "symmetry_number": 1}}, "the_parted_bond_in_the_product": "Ti–Cl 3.82 Å, order 0.04", "reaction_enthalpy_at_298_K_kJ_mol": {"ωB97M-V": -118.0, "PW6B95-D3(BJ)": -118.1, "PBE0-D3(BJ)": -130.8, "r²SCAN-D4": -118.2, "range": "12.8 kJ/mol, 11% of their mean size", "signs": "agree"}, "of_which_zero_point_kJ_mol": 6.1, "reaction_entropy_at_298_K_J_mol_K": -196.6, "ωB97M-V_reaction_free_energy_at_1_bar_kJ_mol": {"100 °C": -43.6, "200 °C": -22.5, "300 °C": -1.5, "400 °C": 19.6}, "paths": [{"whole_spin": "singlet", "tries": 240, "path": "The lowest found. A lower one may exist.", "stages": [{"imaginary_mode_cm-1": "87i", "enthalpy_over_the_free_reactants_at_298_K_kJ_mol": {"ωB97M-V": -12.7, "PW6B95-D3(BJ)": -21.9, "PBE0-D3(BJ)": -24.5, "r²SCAN-D4": -17.4, "range": "11.8 kJ/mol, 62% of their mean size", "signs": "agree"}, "of_which_zero_point_kJ_mol": 2.8, "entropy_at_298_K_J_mol_K": -192.2, "parting": ["Ti–Cl 2.29 Å, order 0.88"], "forming": ["Ti–Si 3.33 Å, order 0.14", "Si–Cl 2.58 Å, order 0.38"], "charge_on_the_first_reactants_atoms_e": 0.18, "structure_Å": "Ti 0.00 0.00 0.00; C -1.88 1.22 0.61; H -2.84 0.91 0.21; C -1.28 0.74 1.80; H -1.71 0.01 2.48; C 0.01 1.32 1.90; H 0.75 1.11 2.67; C 0.20 2.17 0.78; H 1.11 2.72 0.54; C -0.97 2.12 -0.01; H -1.12 2.63 -0.97; Cl -0.83 -1.96 0.55; Cl -0.53 -0.11 -2.23; Cl 2.15 -0.36 0.27; Cl -0.10 2.94 -3.62; Si 1.25 1.73 -2.56; Cl 2.18 0.70 -4.11"}], "lowest_complexes_found": [{"what": "the reactants' complex", "enthalpy_over_the_free_reactants_at_298_K_kJ_mol": {"ωB97M-V": -30.1, "PW6B95-D3(BJ)": -33.0, "PBE0-D3(BJ)": -35.6, "r²SCAN-D4": -29.3, "range": "6.3 kJ/mol, 20% of their mean size", "signs": "agree"}, "entropy_at_298_K_J_mol_K": -177.6, "parting": ["Ti–Cl 2.27 Å, order 0.90"], "forming": ["Ti–Si 4.31 Å, order 0.00", "Si–Cl 2.70 Å, order 0.29"], "charge_on_the_first_reactants_atoms_e": 0.13}]}], "rates": {"°C": [100, 200, 300, 400], "log10_rate_constant_cm3_per_molecule_and_s": {"ωB97M-V": [-14.8, -15.1, -15.3, -15.4], "PW6B95-D3(BJ)": [-13.5, -14.1, -14.4, -14.7], "PBE0-D3(BJ)": [-13.1, -13.8, -14.2, -14.5], "r²SCAN-D4": [-14.1, -14.6, -14.8, -15.0], "range": [1.7, 1.3, 1.1, 0.9]}, "ωB97M-V_log10_chance_per_collision": [-5.2, -5.6, -5.8, -5.9], "ωB97M-V_limited_at_300_°C_by": "a saddle", "ωB97M-V_tunnelling_factor_at_the_highest_saddle": [1.0, 1.0, 1.0, 1.0]}, "doubts": ["A single product has to lose its energy in collisions, so at a reactor's low pressure the rate can be far lower, or the product may fall apart in another way.", "Some of these results are doubtful; see the notes after them."], "notes_on_the_results": {"doubts": ["Its highest saddle lies below the free reactants in electronic energy, where transition-state theory overstates the rate. No barrier was sought on the way into the complex before it."]}, "run_times": ["search over shapes, conformers and spins, with the learned potential OrbMol-v2, 3 runs (3 to 17 atoms): 10 to 67 s each on 4 vCPUs (AMD EPYC).", "ωB97X-D3(BJ) relaxations and vibrations, and single points in four functionals, in PySCF (14 atoms): 940 s on 8 vCPUs (AMD EPYC).", "ωB97X-D3(BJ) relaxations and vibrations, and single points in four functionals, in PySCF (3 atoms): 74 s on 4 vCPUs (AMD EPYC).", "ωB97X-D3(BJ) relaxations and vibrations, and single points in four functionals, in PySCF (17 atoms): 2,431 s on 16 vCPUs (AMD EPYC).", "search for a reaction's path, with the learned potential OrbMol-v2, 2 runs (17 atoms): 527 to 597 s each on 16 vCPUs (AMD EPYC).", "ωB97X-D3(BJ) saddle search and vibrations, and single points in four functionals, in PySCF (17 atoms): 2,845 s on 16 vCPUs (AMD EPYC).", "ωB97X-D3(BJ) relaxation of a complex, its vibrations, and single points in four functionals, in PySCF (17 atoms): 2,168 s on 16 vCPUs (AMD EPYC)."]}